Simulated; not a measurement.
{"series": "The wires of Ta2Si (CuAl2 type) along [001]", "what_changes": "the diameter, and with it the cross-section's shape and any surplus element", "about": "These values are gathered from the members' own records, and the series may have further members that aren't given here. A pair of members is compared in the methods that have both. The methods disagree on it if two put it in opposite orders, each by more than any stated margin, and it's otherwise too close to tell if one is within that margin. Signs are counted likewise. A percentage is null where the mean size is within the margin. Agreement between methods doesn't show that they're right.", "quantities": [{"quantity": "the ballistic conductance per area along [001], in 1/(fΩ m²)", "methods_and_checks": ["Plane-wave DFT in VASP, for perfect, free-standing cuts through the crystal, relaxed in r²SCAN in their shortest repeat, and scaled to each other method's lattice. PBEsol+SOC has spin–orbit coupling. Sizes are nominal. The ballistic conductance counts the open channels at 300 K, and isn't a resistivity. It hasn't been checked against measurements."], "members": [{"member": "0.49 nm, of Ta4Si2", "note": "It has moments in r²SCAN, unlike the bulk in these runs. r²SCAN tends to overestimate a metal's moments, so they may be too large or spurious. Only r²SCAN's values are of a state with spin, as the other methods' final runs have none, which is part of their spread. In r²SCAN two starts ended in different states of the spins, and this is the lowest that we found. In r²SCAN and PBEsol it has a gap, so only thermal carriers conduct, and their number is very unsure, as these functionals usually underestimate gaps. The work function is then counted from within that gap. In RPBE and PBEsol+SOC the conductance changes by over half within 0.1 eV of the chemical potential, so a small error in the levels would move it much.", "r²SCAN": 0.0984, "PBEsol": 0.3, "RPBE": 0.389, "PBEsol+SOC": 0.449}, {"member": "0.64 nm, of Ta6Si4", "note": "It has moments in r²SCAN, unlike the bulk in these runs. r²SCAN tends to overestimate a metal's moments, so they may be too large or spurious. The methods differ by over half on the largest moment, which is part of their spread. PBEsol's state has some spin, which PBEsol+SOC leaves out, so their difference needn't have the size, or even the sign, of spin–orbit coupling's own effect. In r²SCAN, PBEsol and RPBE it has a gap, so only thermal carriers conduct, and their number is very unsure, as these functionals usually underestimate gaps. The work function is then counted from within that gap. In PBEsol+SOC the conductance changes by over half within 0.1 eV of the chemical potential, so a small error in the levels would move it much.", "r²SCAN": 0.0006, "PBEsol": 0.0844, "RPBE": 0.0161, "PBEsol+SOC": 0.269}, {"member": "0.85 nm, of Ta12Si6", "note": "It has moments in r²SCAN, unlike the bulk in these runs. r²SCAN tends to overestimate a metal's moments, so they may be too large or spurious. The methods differ by over half on the largest moment, which is part of their spread. In PBEsol the conductance changes by over half within 0.1 eV of the chemical potential, so a small error in the levels would move it much.", "r²SCAN": 0.356, "PBEsol": 0.281, "RPBE": 0.371, "PBEsol+SOC": 0.276}, {"member": "0.98 nm, of Ta16Si8", "note": "An atom moved by 0.6 Å from the ideal cut, so this has partly rebuilt itself, and may no longer have the named faces or the crystal's packing. It has moments in r²SCAN, unlike the bulk in these runs. r²SCAN tends to overestimate a metal's moments, so they may be too large or spurious. The methods differ by over half on the largest moment, which is part of their spread. PBEsol's state has some spin, which PBEsol+SOC leaves out, so their difference needn't have the size, or even the sign, of spin–orbit coupling's own effect. In PBEsol two starts ended in different states of the spins. ", "r²SCAN": 0.2, "PBEsol": 0.307, "RPBE": 0.229, "PBEsol+SOC": 0.302}], "agreement": {"margin": 0.02, "all methods": {"on_each_member's_sign": {"agree": 3, "disagree": 0, "too_close_to_tell": 1}, "on_each_pair's_order": {"agree": 2, "disagree": 3, "too_close_to_tell": 1}}, "PBEsol against r²SCAN": {"on_each_member's_sign": {"agree": 3, "disagree": 0, "too_close_to_tell": 1}, "on_each_pair's_order": {"agree": 3, "disagree": 1, "too_close_to_tell": 2}, "mean_difference": 0.0794, "mean_absolute_difference_as_percent_of_the_mean_size": 71.4, "mean_absolute_difference_in_changes_between_members_as_percent_of_their_mean_size": 73.0}, "RPBE against r²SCAN": {"on_each_member's_sign": {"agree": 3, "disagree": 0, "too_close_to_tell": 1}, "on_each_pair's_order": {"agree": 4, "disagree": 1, "too_close_to_tell": 1}, "mean_difference": 0.0875, "mean_absolute_difference_as_percent_of_the_mean_size": 53.5, "mean_absolute_difference_in_changes_between_members_as_percent_of_their_mean_size": 72.0}, "PBEsol+SOC against r²SCAN": {"on_each_member's_sign": {"agree": 3, "disagree": 0, "too_close_to_tell": 1}, "on_each_pair's_order": {"agree": 2, "disagree": 3, "too_close_to_tell": 1}, "mean_difference": 0.16, "mean_absolute_difference_as_percent_of_the_mean_size": 122.3, "mean_absolute_difference_in_changes_between_members_as_percent_of_their_mean_size": 124.9}}}, {"quantity": "the excess energy over the bulk and any surplus element, for the nominal surface, in J/m²", "methods_and_checks": ["Plane-wave DFT in VASP, for perfect, free-standing cuts through the crystal, relaxed in r²SCAN in their shortest repeat, and scaled to each other method's lattice. PBEsol+SOC has spin–orbit coupling. Sizes are nominal. The ballistic conductance counts the open channels at 300 K, and isn't a resistivity. It hasn't been checked against measurements."], "members": [{"member": "0.49 nm, of Ta4Si2", "note": "It has moments in r²SCAN, unlike the bulk in these runs. r²SCAN tends to overestimate a metal's moments, so they may be too large or spurious. Only r²SCAN's values are of a state with spin, as the other methods' final runs have none, which is part of their spread. In r²SCAN two starts ended in different states of the spins, and this is the lowest that we found. In r²SCAN and PBEsol it has a gap, so only thermal carriers conduct, and their number is very unsure, as these functionals usually underestimate gaps. The work function is then counted from within that gap. In RPBE and PBEsol+SOC the conductance changes by over half within 0.1 eV of the chemical potential, so a small error in the levels would move it much.", "r²SCAN": 3.11, "PBEsol": 3.17, "RPBE": 2.7}, {"member": "0.64 nm, of Ta6Si4", "note": "It has moments in r²SCAN, unlike the bulk in these runs. r²SCAN tends to overestimate a metal's moments, so they may be too large or spurious. The methods differ by over half on the largest moment, which is part of their spread. PBEsol's state has some spin, which PBEsol+SOC leaves out, so their difference needn't have the size, or even the sign, of spin–orbit coupling's own effect. In r²SCAN, PBEsol and RPBE it has a gap, so only thermal carriers conduct, and their number is very unsure, as these functionals usually underestimate gaps. The work function is then counted from within that gap. In PBEsol+SOC the conductance changes by over half within 0.1 eV of the chemical potential, so a small error in the levels would move it much.", "r²SCAN": 2.73, "PBEsol": 2.8, "RPBE": 2.36}, {"member": "0.85 nm, of Ta12Si6", "note": "It has moments in r²SCAN, unlike the bulk in these runs. r²SCAN tends to overestimate a metal's moments, so they may be too large or spurious. The methods differ by over half on the largest moment, which is part of their spread. In PBEsol the conductance changes by over half within 0.1 eV of the chemical potential, so a small error in the levels would move it much.", "r²SCAN": 3.27, "PBEsol": 3.35, "RPBE": 2.87}, {"member": "0.98 nm, of Ta16Si8", "note": "An atom moved by 0.6 Å from the ideal cut, so this has partly rebuilt itself, and may no longer have the named faces or the crystal's packing. It has moments in r²SCAN, unlike the bulk in these runs. r²SCAN tends to overestimate a metal's moments, so they may be too large or spurious. The methods differ by over half on the largest moment, which is part of their spread. PBEsol's state has some spin, which PBEsol+SOC leaves out, so their difference needn't have the size, or even the sign, of spin–orbit coupling's own effect. In PBEsol two starts ended in different states of the spins. ", "r²SCAN": 3.04, "PBEsol": 3.12, "RPBE": 2.66}], "agreement": {"margin": 0.03, "all methods": {"on_each_member's_sign": {"agree": 4, "disagree": 0}, "on_each_pair's_order": {"agree": 6, "disagree": 0}}, "PBEsol against r²SCAN": {"on_each_member's_sign": {"agree": 4, "disagree": 0}, "on_each_pair's_order": {"agree": 6, "disagree": 0}, "mean_difference": 0.0725, "mean_absolute_difference_as_percent_of_the_mean_size": 2.4, "mean_absolute_difference_in_changes_between_members_as_percent_of_their_mean_size": 4.1}, "RPBE against r²SCAN": {"on_each_member's_sign": {"agree": 4, "disagree": 0}, "on_each_pair's_order": {"agree": 6, "disagree": 0}, "mean_difference": -0.39, "mean_absolute_difference_as_percent_of_the_mean_size": 12.8, "mean_absolute_difference_in_changes_between_members_as_percent_of_their_mean_size": 8.3}}}]}